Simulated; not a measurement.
{"formula": "NaEuP2S6", "space_group": "P-1", "property": "magnetic ground state among collinear orders", "method": {"name": "r²SCAN", "program": "dft", "known_error": "On compounds whose moments are Eu's in our tests, it told rightly whether a magnet has a net moment or is an antiferromagnet in 40 of 65, gave a net moment to 25 of the 51 antiferromagnets, and gave moments to all 6 that have no magnetic order. Its competing phases and elements may have used any of our builds. Put on one zero, their energies agreed within 0.13 meV per atom in nine of ten, but about one magnetic run in fifty ended in another state."}, "notes": ["The moments are spins alone, and a site's is that within a sphere whose radius is about 0.4 of its atom's shortest bond.", "A label such as S1 counts that element's sites, in the structure's order.", "The polarisation is averaged over about 0.1 eV.", "r²SCAN can make the volume of a compound of divalent Eu 5% too small.", "r²SCAN can choose the wrong magnetic order in a metal."], "caution": "Some of these results are doubtful; see the notes after them.", "structure": {"cell": {"a": 7.038, "b": 7.313, "c": 9.228, "alpha": 87.45, "beta": 87.35, "gamma": 88.48}, "sites": [["Na", "2i", 0.0278, 0.1019, 0.211], ["Eu", "2i", 0.4862, 0.6168, 0.2496], ["P", "2i", 0.145, 0.5385, 0.5339], ["P", "2i", 0.4359, 0.8914, 0.9363], ["S", "2i", 0.1299, 0.5375, 0.7522], ["S", "2i", 0.1949, 0.7843, 0.435], ["S", "2i", 0.2084, 0.8012, 0.0595], ["S", "2i", 0.3255, 0.3394, 0.4592], ["S", "2i", 0.3567, 0.3081, 0.0647], ["S", "2i", 0.3725, 0.0088, 0.7431]], "relaxed_in": "r²SCAN", "starting_structure": "a guess, made by putting other elements into another crystal's structure, and relaxing or resizing it with learned potentials"}, "values": {"magnetic_order": "ferromagnetic", "kind_of_order_is_decided_in_this_method": true, "net_moment_μB_per_formula_unit": 6.0, "magnetisation_T": 0.3, "site_moments_μB": {"Eu": 6.41, "S1": -0.04, "S2": -0.09, "S3": -0.04, "S4": -0.05, "S6": -0.03}, "spin_polarisation_at_fermi_level_percent": 94, "whole_band_gap_of_the_insulating_spin_eV": 3.36, "list_of_orders": [{"order": "parallel spins", "energy_meV_per_magnetic_atom": 0}, {"order": "spins opposed in none of the Eu–Eu pairs at 4.87 Å, all at 4.98 Å and none at 7.10 Å", "energy_meV_per_magnetic_atom": 5.5}, {"order": "spins opposed in none of the Eu–Eu pairs at 4.87 Å, all at 4.98 Å and all at 7.10 Å", "energy_meV_per_magnetic_atom": 6.2}, {"order": "spins opposed in none of the Eu–Eu pairs at 4.87 Å, none at 4.98 Å and all at 7.10 Å", "energy_meV_per_magnetic_atom": 7.3}, {"order": "spins opposed in all of the Eu–Eu pairs at 4.87 Å, none at 4.98 Å and none at 7.10 Å", "energy_meV_per_magnetic_atom": 7.4}]}, "ground_state": {"method": "r²SCAN", "program": "dft", "energy_above_hull_meV_per_atom": 17}, "notes_on_the_results": {"notes": ["By their coarse meshes of k-points, the list's energies can be several meV off.", "This is the lowest state found from 17 collinear starts. The list's distances and energies, per Eu, are from rougher runs with fewer k-points, on the structure relaxed from parallel spins. With the full k-points, and relaxed only where that promised a gain, the best other state lies 5.4 meV per Eu higher. The list leaves out further states, from +7.9 up.", "It is a half-metal, with its gap in the minority spin. The polarisation's average reaches an edge of that gap, so the polarisation isn't a half-metal's 100% in the other spin, and the crystal may only be near one. r²SCAN puts europium's filled 4f states too high, which often closes a gap, and then makes its magnetic order and spin polarisation unreliable. In that functional the crystal's electrons nearly fill whole bands, so the real one may well be a semiconductor."]}}